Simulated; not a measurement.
{"material": "amorphous Si₆₀Sr₄₀ oxide", "family": "silicate, aluminate and oxynitride glasses", "design": {"Al": 0, "Mg": 0, "Sr": 40, "La": 0, "Y": 0, "Sc": 0, "Ta": 0, "Ti": 0, "nitrogen": 0}, "nominal_atomic_percent": {"Si": 23.08, "Sr": 15.38, "O": 61.54}, "method": "One small cell of this glass, which a learned potential quenched from the melt. r²SCAN in the DFT code relaxed the atoms without spin, in a cell whose volume the potential had set, and HSE06 was run on the result. A gap lies between a cell's highest filled and lowest empty levels at Γ, so tail and defect states count. The formation energy is from the elements' crystals and O₂ and N₂ molecules, with no correction. The quench is many orders of magnitude faster than any real melt's, and the glass has no hydrogen or pores, so a deposited film may be denser or lighter. This composition may crystallise or unmix when it is really melted.", "check_against_measurements": "None of these values has been checked against measurements.", "atoms_in_the_cell": {"O": 48, "Si": 18, "Sr": 12}, "shows_crystalline_order": false, "formation_energy_ev_per_atom": -3.098, "r2scan_gap_ev": 4.321, "hse06_gap_ev": 5.368, "relaxation": {"converged": true, "steps": 14, "energy_change_ev": -0.179, "largest_force_left_ev_per_angstrom": 0.064}, "structure_from_the_learned_potential": {"cubic_cell_side_angstrom": 10.554, "positions_angstrom": {"O": [[4.701, 8.69, 7.1], [9.404, 1.693, 3.408], [10.461, 8.233, 8.455], [5.817, 9.149, 1.152], [3.309, 7.009, 8.704], [5.253, 3.043, 0.648], [0.522, 0.816, 1.641], [3.089, 1.144, 8.086], [5.985, 4.915, 9.485], [8.301, 1.216, 7.739], [0.973, 4.589, 9.895], [1.3, 1.165, 4.295], [7.337, 6.518, 1.547], [4.197, 6.848, 3.951], [6.979, 5.536, 6.015], [5.066, 1.044, 2.283], [9.941, 7.162, 4.12], [3.635, 2.891, 6.082], [1.627, 3.289, 7.614], [3.951, 9.378, 3.105], [7.958, 2.96, 5.466], [5.92, 0.865, 6.53], [2.929, 7.286, 1.642], [3.059, 2.946, 2.148], [10.256, 2.473, 9.076], [0.073, 0.246, 7.579], [0.668, 4.697, 3.821], [6.235, 2.165, 8.979], [8.557, 5.036, 3.993], [6.454, 7.528, 8.654], [0.027, 8.826, 5.895], [1.847, 8.226, 3.988], [3.679, 9.501, 9.388], [9.407, 0.295, 10.045], [1.405, 0.028, 9.901], [4.029, 3.517, 8.719], [6.502, 9.828, 3.618], [6.578, 10.079, 8.613], [8.997, 6.396, 10.087], [10.172, 9.742, 3.586], [2.176, 9.124, 7.266], [3.52, 1.228, 0.149], [10.398, 8.887, 0.858], [8.518, 4.024, 0.935], [10.073, 4.644, 7.492], [6.073, 4.159, 3.941], [9.971, 5.87, 1.856], [7.313, 8.637, 6.384]], "Si": [[3.138, 2.73, 7.588], [3.232, 7.855, 3.115], [0.148, 0.73, 3.276], [6.305, 8.766, 7.62], [0.186, 10.346, 0.396], [0.305, 8.481, 4.345], [8.554, 5.635, 0.882], [5.439, 3.436, 9.61], [5.394, 9.943, 2.467], [0.415, 3.897, 8.575], [9.653, 1.068, 8.61], [2.924, 0.359, 9.521], [0.527, 9.216, 7.383], [6.663, 1.027, 7.921], [7.329, 4.338, 4.969], [4.123, 2.067, 1.37], [3.419, 8.488, 8.126], [9.987, 5.657, 3.478]], "Sr": [[0.561, 3.408, 1.402], [5.047, 6.935, 0.278], [5.036, 5.719, 7.457], [3.575, 4.386, 4.025], [0.986, 6.986, 10.418], [3.719, 0.398, 5.388], [7.999, 8.645, 0.022], [6.738, 7.253, 3.986], [8.694, 6.567, 7.667], [7.274, 2.705, 2.397], [10.429, 3.057, 5.518], [7.991, 0.265, 5.204]]}}, "structure_relaxed_by_dft": {"cubic_cell_side_angstrom": 10.554, "positions_angstrom": {"O": [[4.765, 8.747, 7.131], [9.44, 1.702, 3.373], [10.485, 8.111, 8.457], [5.923, 9.056, 1.371], [3.414, 7.141, 8.826], [5.079, 3.218, 0.633], [0.58, 0.737, 1.674], [2.917, 1.235, 8.027], [6.069, 4.88, 9.435], [8.323, 1.317, 7.855], [0.973, 4.567, 9.861], [1.307, 1.145, 4.335], [7.358, 6.462, 1.577], [4.207, 6.926, 3.94], [6.941, 5.504, 5.974], [4.963, 1.055, 2.044], [9.855, 7.181, 4.045], [3.683, 2.862, 5.998], [1.712, 3.528, 7.489], [3.827, 9.425, 3.023], [7.848, 2.889, 5.332], [5.937, 0.945, 6.683], [2.983, 7.239, 1.596], [2.984, 2.976, 2.215], [10.522, 2.341, 9.02], [10.527, 0.097, 7.553], [0.731, 4.776, 3.884], [6.215, 2.074, 9.19], [8.621, 4.965, 4.034], [6.519, 7.511, 8.645], [0.149, 8.664, 5.906], [1.788, 8.135, 3.868], [3.812, 9.718, 9.362], [9.457, 0.278, 10.088], [1.411, 10.404, 9.895], [4.115, 3.53, 8.585], [6.214, 10.169, 3.789], [6.708, 10.038, 8.663], [8.996, 6.346, 10.106], [10.14, 9.752, 3.653], [2.21, 9.135, 7.362], [3.248, 1.481, 0.06], [10.375, 8.832, 0.905], [8.482, 3.964, 0.917], [9.953, 4.47, 7.515], [6.069, 4.223, 3.833], [9.99, 5.757, 1.855], [7.323, 8.666, 6.349]], "Si": [[3.146, 2.786, 7.495], [3.211, 7.861, 3.058], [0.167, 0.714, 3.31], [6.378, 8.768, 7.635], [0.212, 10.274, 0.441], [0.285, 8.444, 4.321], [8.556, 5.576, 0.895], [5.438, 3.444, 9.596], [5.284, 10.01, 2.481], [0.459, 3.861, 8.532], [9.712, 1.009, 8.636], [2.849, 0.455, 9.468], [0.554, 9.107, 7.405], [6.703, 1.023, 8.062], [7.284, 4.321, 4.911], [3.997, 2.171, 1.311], [3.511, 8.597, 8.201], [9.999, 5.651, 3.484]], "Sr": [[0.495, 3.366, 1.353], [5.116, 6.853, 0.332], [5.049, 5.763, 7.475], [3.545, 4.457, 4.0], [1.009, 6.953, 10.435], [3.866, 0.406, 5.384], [8.045, 8.587, 0.056], [6.719, 7.276, 3.978], [8.689, 6.448, 7.704], [7.251, 2.637, 2.372], [10.38, 3.095, 5.43], [7.925, 0.369, 5.259]]}}, "run_times": ["a learned potential's quench at 7 K/ps in LAMMPS, 4 melts to a run, 4 runs (398 to 400 atoms): 3,935 to 3,970 s each on 4 vCPUs (AMD EPYC).", "a learned potential's quench of 6 small cells in LAMMPS (78 atoms): 202 s on 4 vCPUs (AMD EPYC).", "r²SCAN relaxation, 6 runs (78 atoms): 31 to 160 s each on 16 vCPUs (AMD EPYC, Intel Xeon).", "r²SCAN single point, 6 runs (78 atoms): 5 to 12 s each on 16 vCPUs (AMD EPYC, Intel Xeon).", "HSE06 single point, 6 runs (78 atoms): 21 to 66 s each on 16 vCPUs (Intel Xeon)."]}